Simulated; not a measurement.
{"formula": "Y3NiIn5", "space_group": "P-62m", "property": "orbital make-up of the electronic states", "method": {"name": "r²SCAN, with Löwdin's projections of the states", "program": "our DFT code", "known_error": "In our tests on 61 crystals, our DFT code and VASP agreed within 0.05 eV on a centre and 1 point on a share nine times in ten, but another choice of orbitals often changes a share by 10 to 60% of itself, and typically moves a centre by 0.1 eV, or by 0.3 for an early metal's d and 0.7 for a metal's p."}, "notes": ["Our DFT code projects the states on free atoms' orbitals, made orthogonal by Löwdin's method, and our own script averages over energy, so counts and shares are approximate.", "A shell's centre is the mean energy of the middle 80% of its filled states, over all its element's atoms, and its marks are the means around their 10% and 90% points. Its count includes its share of the bonds, so a formally empty shell has one too.", "Energies are from the Fermi level, and states are counted down to −12 eV, or −17 for Y 4d, In 5s and In 5p. A shell may have gaps between its marks, so its centre is a mean and needn't be a level. Weight in a distant band can pull a mark far out, and the centre too.", "Densities of states are of both spins, and are converged to about 5%, except beside narrow peaks and in dips. Those at the Fermi level are averaged over about 0.1 eV, so beside a steep edge they take in its tail.", "The rest of the states lies in shells that aren't named, such as most elements' outer s, or in no orbital, as between the atoms. Most metals' empty p shells aren't projected on, so their neighbours' counts and shares take in part of that weight.", "The d shell of Y is wide enough to take in part of the neighbours' states, so its weight in the filled states and at the Fermi level can be too high.", "These states are calculated without spin–orbit coupling, which would split In 5p."], "structure": {"cell": {"a": 7.444, "c": 4.401}, "sites": [["Y", "3f", 0.3914, 0, 0], ["Ni", "1a", 0, 0, 0], ["In", "2d", "1/3", "2/3", 0.5], ["In", "3g", 0.7644, 0, 0.5]], "relaxed_in": "r²SCAN", "starting_structure": "a guess, made by putting other elements into another crystal's structure, and relaxing or resizing it with learned potentials"}, "values": {"filled_shells": {"Y 4d": {"electrons_per_atom": 2.1, "centre_eV": -2.05, "lower_mark_eV": -6.0, "upper_mark_eV": -0.5}, "Ni 3d": {"electrons_per_atom": 8.9, "centre_eV": -1.86, "lower_mark_eV": -2.5, "upper_mark_eV": -1.2}, "In 5s": {"electrons_per_atom": 1.0, "centre_eV": -6.23, "lower_mark_eV": -8.5, "upper_mark_eV": -2.8}, "In 5p": {"electrons_per_atom": 2.3, "centre_eV": -2.78, "lower_mark_eV": -6.7, "upper_mark_eV": -0.8}}, "states_at_the_fermi_level_per_eV_per_atom": 0.29, "mean_states_per_eV_per_atom_in_ranges_from_the_fermi_level": {"−1.5 to 0 eV": 0.64, "−0.3 to 0 eV": 0.26, "0 to 0.3 eV": 0.42, "0 to 1.5 eV": 0.46}, "shares_at_the_fermi_level_percent": {"Y 4d": 55, "In 5p": 28, "Ni 3d": 7, "In 5s": 4, "the rest": 5}, "states_at_the_fermi_level_per_eV_per_atom_of_its_element": {"Y 4d": 0.47, "Ni 3d": 0.19, "In 5s": 0.019, "In 5p": 0.15}}, "ground_state": {"method": "r²SCAN", "program": "our DFT code", "energy_above_hull_meV_per_atom": 0, "magnetic_order": "none"}, "notes_on_the_results": {"notes": ["Within 1.5 eV of the Fermi level the density of states, per eV and atom and averaged over about 0.1 eV, is highest (1.10) at −1.05 eV. It stays above half of that from −2.88 to −0.63 eV, which reaches beyond those 1.5 eV. Within 1.5 eV of the Fermi level it is lowest (0.23) at +1.35 eV."]}, "run_times": {"this_property": ["Our DFT code, r²SCAN single point with density of states (9 atoms, 288 k-points, 1,500-point k-mesh for the density of states): 24 s on 16 vCPUs (AMD EPYC)."]}}